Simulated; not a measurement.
{"material": "P4₂/nmc Zn₃P₂(001) on Pnnm RuP₂(101)", "family": "junctions of semiconductors and insulators", "design": {"substrate": "RuP2", "film": "Zn3P2", "fit": 1}, "method": "One abrupt interface between two stoichiometric slabs in vacuum, at 0 K, with the film strained to the substrate. Indices are on the axes of each space group's standard setting. Each crystal was relaxed beforehand in r²SCAN+rVV10 in VASP. The learned potential PET-MAD ranked its faces and endings, and with D3 chose the arrangement, and but for magnetic metals and some other magnets set the film's thinning and inner displacements and each slab's far face, which DFT holds as they are. r²SCAN+rVV10 in our DFT code (PAW, 480 eV, dipole correction) relaxed up to 6 Å on each side of the interface, and the same atoms of each slab alone, for up to three pairs of endings. The values are those of the pair with the highest work of separation less the cost of its two cuts, which is the potential's less what the bare slabs gain in DFT. Band edges are those of the unstrained bulk crystals in HSE06, plus any spin–orbit shift from r²SCAN in VASP, lined up by the atoms' potentials in each slab's middle, and followed to the interface along any field there.", "check_against_measurements": {"summary": "The valence offsets were compared with published measurements on 103 pairs, whatever face was measured, and the conduction offsets on 40, many of them derived from measured gaps. They were 0.91 and 0.93 eV off (root mean square). Half of the valence offsets were within 0.38 eV, but 19 missed by over 1 eV, and the worst by 3.9 eV. Sorted afterwards, those with a face that is said to be made neutral by a partly filled plane, or with a warning of a field, did no better than predicting no change, and those with a gap of over 6 eV were about 1.2 eV off. The work and the dipole are unchecked. About a fifth of the library was added after this comparison: most of its magnets, ordered alloys and semimetals, every crystal of over 24 atoms, and those with Pr, Nd or a noble gas.", "properties": {"valence offset": {"bar": "missed, with a mean error in a change of 0.92 eV, against a bar of 0.35 and 1.76 for predicting no change", "least_change_taken_as_resolved": "0.95 eV"}, "conduction offset": {"bar": "missed, with a mean error in a change of 0.70 eV, against a bar of 0.35 and 1.42 for predicting no change", "least_change_taken_as_resolved": "0.95 eV"}}}, "warnings": ["Only those faces of Zn₃P₂ that have small cells were tried, so it may have one of lower energy.", "Nothing tests how far the two crystals would react in time, or whether this interface could be grown. Other faces, endings or oxygen contents can give very different values."], "caution": "Some of these results are doubtful; see the notes after them.", "substrate": {"formula": "RuP2", "space_group": "Pnnm", "lattice_lengths_A": [5.105, 5.891, 2.889], "face": "(101)", "cells_in_the_ending": 1, "outer_planes_before_relaxing": "P₂, Ru₂ at 0.4 Å, P₂ at 0.8 Å, P₂ at 2.5 Å", "on_the_relaxed_bare_face": "each element's outermost atom lies at a depth of 0.0 Å for P and 0.4 Å for Ru", "hse06_gap_eV": 1.05, "r2scan_rvv10_gap_without_spin_orbit_coupling_eV": 0.61, "spin_orbit_coupling_included": true, "bare_ionisation_energy_eV": 5.53, "bare_electron_affinity_eV": 4.49}, "film": {"formula": "Zn3P2", "space_group": "P4_2/nmc", "lattice_lengths_A": [7.996, 7.996, 11.306], "face": "(001)", "cells_in_the_ending": 1, "outer_planes_before_relaxing": "P₂, Zn₂ at 1.2 Å, Zn₄ at 1.6 Å, P₄ at 2.9 Å (the cut goes through a plane of P₄, and leaves it partly filled, with P₂)", "on_the_relaxed_bare_face": "each element's outermost atom lies at a depth of 0.0 Å for P and 0.2 Å for Zn", "note": "The lattice lengths are the unstrained crystal's, and the bare levels the strained film's.", "hse06_gap_eV": 1.17, "r2scan_rvv10_gap_without_spin_orbit_coupling_eV": 0.67, "spin_orbit_coupling_included": true, "bare_ionisation_energy_eV": 4.66, "bare_electron_affinity_eV": 3.49}, "fit": "1 cell of Zn₃P₂(001) on 2 of RuP₂(101), with [010] along [11-1], in 69.1 Å² and 188 atoms; the film is strained by +4.2% and +3.7% in the plane and −3.9% along its normal", "values": {"valence_offset_eV": 0.17, "conduction_offset_eV": 0.3, "work_of_separation_J_per_m2": 1.56, "shortest_distance_across_A": 2.14, "interface_dipole_eV": -0.7, "alignment": "staggered (type II), with the lower conduction edge in RuP₂ and the higher valence edge in Zn₃P₂"}, "standard_errors": {}, "definitions": {"valence_offset_eV": "The film's valence edge less the substrate's.", "conduction_offset_eV": "The film's conduction edge less the substrate's.", "work_of_separation_J_per_m2": "The energy to part the interface into two relaxed slabs, with the film still strained.", "shortest_distance_across_A": "The shortest distance between an atom of the substrate and one of the film.", "interface_dipole_eV": "How far joining raises the film's levels against the substrate's, from where a common vacuum level puts them."}, "search": ["the learned potential PET-MAD, with D3's dispersion, relaxed 32 placings of 2 pairs of endings, and has a work of separation of 1.56 J/m² for this one", "RuP₂ ends, before relaxing and in one cell of its face, in P₂, Ru₂ at 0.4 Å, P₂ at 0.8 Å, P₂ at 2.5 Å", "Zn₃P₂ ends, before relaxing and in one cell of its face, in P₂, Zn₂ at 1.2 Å, Zn₄ at 1.6 Å, P₄ at 2.9 Å (the cut goes through a plane of P₄, and leaves it partly filled, with P₂)"], "other_endings": ["in the same DFT with Zn₃P₂ ending in Zn₂, P₂ at 1.2 Å, Zn₄ at 2.7 Å (the cut goes through a plane of P₄, and leaves it partly filled, with P₂), which ranks 0.59 J/m² behind: valence offset +0.34 eV, conduction offset +0.47 eV, dipole −0.57 eV and work of separation 0.98 J/m², with a bare ionisation energy of 4.62 eV for Zn₃P₂ and Zn–P nearest across (its joined cell's furthest atom, of Zn, moved 2.12 Å; less sure, for next to no gap in the joined cell, states deep in a bare slab's gap, a rearranged joined cell and a rearranged bare slab)"], "bonding": "shortest distance across 2.14 Å (P–P, the film's atom first); contacts within 1.17 times their covalent radii and 0.7 Å of both atoms' shortest: P–P 2.9 per nm² at 2.14–2.18 Å, P–Ru 2.9 per nm² at 2.41–2.43 Å, Zn–P 7.2 per nm² at 2.45–2.66 Å, Zn–Ru 7.2 per nm² at 2.58–3.00 Å", "structure": {"cell_A": [[5.865, 5.891, 0.0], [-5.865, 5.891, 0.0], [0.0, 0.0, 57.6]], "symbols": "P P Ru Ru P P P P Ru Ru P P P P Ru Ru P P P P Ru Ru P P P P Ru Ru P P P P Ru Ru P P P P Ru Ru P P P P Ru Ru P P P P Ru Ru P P P P Ru Ru P P P P Ru Ru P P P P Ru Ru P P P P Ru Ru P P P P Ru Ru P P P P Ru Ru P P P P Ru Ru P P P P Ru Ru P P P P Ru Ru P P P P Zn Zn Zn Zn Zn Zn P P P P Zn Zn Zn Zn Zn Zn P P P P Zn Zn Zn Zn Zn Zn P P P P Zn Zn Zn Zn Zn Zn P P P P Zn Zn Zn Zn Zn Zn P P P P Zn Zn Zn Zn Zn Zn P P P P Zn Zn Zn Zn Zn Zn P P P P Zn Zn Zn Zn Zn Zn P P", "substrate_atoms": 108, "positions_from_the_learned_potential_A": [[-1.04, 9.61, 7.0], [1.89, 5.12, 7.0], [-0.27, 5.83, 7.41], [2.66, 3.01, 7.41], [0.47, 2.19, 7.52], [-2.46, 6.65, 7.51], [3.39, 3.68, 9.41], [0.46, 5.16, 9.41], [-1.76, 5.9, 9.83], [1.17, 2.94, 9.83], [-1.02, 8.09, 10.21], [-3.95, 6.64, 10.21], [1.95, 3.69, 11.91], [4.88, 5.15, 11.91], [-3.19, 5.89, 12.31], [-0.26, 8.84, 12.31], [-2.47, 8.09, 12.72], [0.46, 0.74, 12.72], [0.53, 3.69, 14.42], [3.46, 5.15, 14.42], [-4.62, 5.89, 14.83], [-1.68, 8.84, 14.83], [1.97, 2.2, 15.24], [-0.96, 6.64, 15.24], [-0.89, 9.58, 16.93], [2.04, 5.15, 16.93], [-0.17, 5.89, 17.34], [2.76, 2.95, 17.34], [0.55, 2.2, 17.75], [-2.39, 6.64, 17.75], [3.55, 3.69, 19.45], [0.62, 5.15, 19.45], [-1.6, 5.89, 19.86], [1.34, 2.95, 19.86], [-0.88, 8.09, 20.26], [-3.81, 6.64, 20.26], [2.13, 3.69, 21.96], [5.06, 5.15, 21.96], [-3.02, 5.89, 22.37], [-0.09, 8.84, 22.37], [-2.3, 8.09, 22.78], [0.63, 0.74, 22.78], [0.7, 3.69, 24.47], [3.63, 5.15, 24.48], [-4.44, 5.9, 24.88], [-1.52, 8.84, 24.86], [2.14, 2.22, 25.33], [-0.78, 6.63, 25.23], [-0.86, 9.63, 27.1], [2.14, 5.18, 27.14], [5.8, 5.92, 27.34], [2.85, 2.91, 27.37], [0.6, 2.25, 27.9], [-2.28, 6.63, 27.72], [-1.04, 3.72, 7.0], [-3.98, 5.12, 7.0], [5.6, 5.83, 7.41], [2.66, 8.9, 7.41], [0.47, 8.08, 7.52], [3.4, 6.65, 7.51], [-2.48, 3.68, 9.41], [0.46, 11.05, 9.41], [4.11, 5.9, 9.83], [1.17, 8.83, 9.83], [-1.02, 2.2, 10.21], [1.91, 6.64, 10.21], [1.95, 9.58, 11.91], [-0.98, 5.15, 11.91], [2.67, 5.89, 12.31], [-0.26, 2.95, 12.31], [3.39, 8.09, 12.72], [0.46, 6.64, 12.72], [0.53, 9.58, 14.42], [-2.4, 5.15, 14.42], [1.25, 5.89, 14.83], [-1.68, 2.95, 14.83], [1.97, 8.09, 15.24], [4.9, 6.64, 15.24], [-0.89, 3.69, 16.93], [-3.83, 5.15, 16.93], [5.69, 5.89, 17.34], [2.76, 8.84, 17.34], [0.55, 8.09, 17.75], [3.48, 6.64, 17.75], [-2.32, 3.69, 19.45], [0.62, 11.04, 19.45], [4.27, 5.89, 19.86], [1.34, 8.84, 19.86], [-0.88, 2.2, 20.26], [2.06, 6.64, 20.26], [2.13, 9.58, 21.96], [-0.81, 5.15, 21.96], [2.85, 5.89, 22.37], [-0.09, 2.95, 22.37], [3.57, 8.09, 22.78], [0.63, 6.64, 22.78], [0.69, 9.58, 24.48], [-2.25, 5.14, 24.46], [1.44, 5.89, 24.85], [-1.51, 2.94, 24.84], [2.15, 8.1, 25.28], [5.07, 6.62, 25.32], [-0.78, 3.71, 26.94], [-3.78, 5.12, 27.07], [-0.08, 5.94, 27.25], [2.86, 8.83, 27.32], [0.65, 8.1, 27.65], [3.63, 6.62, 27.96], [4.54, 5.99, 50.6], [1.6, 3.04, 50.43], [3.08, 4.56, 49.56], [0.13, 1.54, 49.55], [-0.16, 10.7, 48.88], [3.37, 7.17, 48.87], [0.47, 4.18, 48.64], [-3.1, 7.8, 48.66], [-1.37, 3.0, 47.69], [-4.29, 5.96, 47.7], [-1.27, 8.96, 47.69], [1.66, 6.01, 47.68], [-0.06, 7.24, 46.57], [-2.58, 4.73, 46.57], [0.31, 1.74, 46.44], [2.92, 4.33, 46.44], [3.1, 7.44, 46.04], [0.15, 10.42, 46.05], [1.62, 8.93, 45.04], [-1.32, 5.98, 45.02], [4.55, 5.98, 44.94], [1.62, 3.03, 44.92], [0.13, 4.53, 43.89], [-2.77, 7.43, 43.89], [-2.96, 4.29, 43.51], [0.34, 7.67, 43.51], [3.27, 4.72, 43.39], [-0.03, 1.35, 43.39], [-1.28, 3.09, 42.26], [-4.19, 5.95, 42.26], [-1.34, 8.87, 42.26], [1.56, 6.01, 42.26], [3.29, 7.27, 41.13], [-0.06, 10.58, 41.13], [-3.0, 7.64, 41.02], [0.37, 4.33, 41.02], [0.12, 7.45, 40.63], [-2.76, 4.53, 40.63], [1.62, 8.93, 39.61], [4.55, 5.98, 39.59], [-1.31, 5.98, 39.5], [1.62, 3.04, 39.49], [3.11, 4.53, 38.46], [0.13, 1.55, 38.46], [0.37, 10.22, 38.08], [2.86, 7.64, 38.07], [-0.06, 4.69, 37.96], [-2.57, 7.28, 37.96], [-1.34, 2.98, 36.83], [-4.3, 6.01, 36.83], [-1.28, 8.99, 36.83], [1.68, 5.95, 36.83], [-0.04, 7.24, 35.7], [-2.6, 4.72, 35.7], [0.33, 1.78, 35.58], [2.9, 4.29, 35.58], [3.1, 7.43, 35.2], [0.14, 10.43, 35.2], [1.62, 8.93, 34.17], [-1.25, 5.98, 34.06], [4.52, 5.92, 34.14], [1.6, 3.05, 34.1], [0.02, 4.32, 32.81], [-3.09, 7.16, 33.18], [-3.31, 4.11, 32.25], [-0.2, 7.97, 33.03], [3.32, 4.48, 32.67], [-0.2, 1.08, 32.41], [-1.52, 2.77, 31.54], [-4.2, 6.13, 31.32], [-1.19, 9.06, 31.2], [1.62, 5.31, 31.25], [3.07, 6.96, 30.3], [0.21, 10.73, 29.82], [-2.76, 7.63, 30.08], [1.65, 3.96, 29.39], [0.29, 7.16, 30.48], [-1.23, 3.37, 29.37], [1.64, 8.88, 29.39], [-1.2, 5.73, 29.38]], "relaxed_positions_A": [[-1.04, 9.61, 7.0], [1.89, 5.12, 7.0], [-0.27, 5.83, 7.41], [2.66, 3.01, 7.41], [0.47, 2.19, 7.52], [-2.46, 6.65, 7.51], [3.39, 3.68, 9.41], [0.46, 5.16, 9.41], [-1.76, 5.9, 9.83], [1.17, 2.94, 9.83], [-1.02, 8.09, 10.21], [-3.95, 6.64, 10.21], [1.95, 3.69, 11.91], [4.88, 5.15, 11.91], [-3.19, 5.89, 12.31], [-0.26, 8.84, 12.31], [-2.47, 8.09, 12.72], [0.46, 0.74, 12.72], [0.53, 3.69, 14.42], [3.46, 5.15, 14.42], [-4.62, 5.89, 14.83], [-1.68, 8.84, 14.83], [1.97, 2.2, 15.24], [-0.96, 6.64, 15.24], [-0.89, 9.58, 16.93], [2.04, 5.15, 16.93], [-0.17, 5.89, 17.34], [2.76, 2.95, 17.34], [0.55, 2.2, 17.75], [-2.39, 6.64, 17.75], [3.55, 3.69, 19.45], [0.62, 5.15, 19.45], [-1.6, 5.89, 19.86], [1.34, 2.95, 19.86], [-0.88, 8.09, 20.26], [-3.81, 6.64, 20.26], [2.13, 3.69, 21.96], [5.06, 5.15, 21.96], [-3.02, 5.89, 22.37], [-0.09, 8.84, 22.37], [-2.3, 8.09, 22.78], [0.63, 0.74, 22.78], [0.71, 3.7, 24.47], [3.64, 5.14, 24.47], [-4.44, 5.88, 24.89], [-1.52, 8.85, 24.87], [2.14, 2.2, 25.29], [-0.79, 6.63, 25.24], [-0.86, 9.64, 27.07], [2.15, 5.19, 27.08], [5.77, 5.94, 27.37], [2.82, 2.93, 27.35], [0.68, 2.21, 27.78], [-2.3, 6.64, 27.71], [-1.04, 3.72, 7.0], [-3.98, 5.12, 7.0], [5.6, 5.83, 7.41], [2.66, 8.9, 7.41], [0.47, 8.08, 7.52], [3.4, 6.65, 7.51], [-2.48, 3.68, 9.41], [0.46, 11.05, 9.41], [4.11, 5.9, 9.83], [1.17, 8.83, 9.83], [-1.02, 2.2, 10.21], [1.91, 6.64, 10.21], [1.95, 9.58, 11.91], [-0.98, 5.15, 11.91], [2.67, 5.89, 12.31], [-0.26, 2.95, 12.31], [3.39, 8.09, 12.72], [0.46, 6.64, 12.72], [0.53, 9.58, 14.42], [-2.4, 5.15, 14.42], [1.25, 5.89, 14.83], [-1.68, 2.95, 14.83], [1.97, 8.09, 15.24], [4.9, 6.64, 15.24], [-0.89, 3.69, 16.93], [-3.83, 5.15, 16.93], [5.69, 5.89, 17.34], [2.76, 8.84, 17.34], [0.55, 8.09, 17.75], [3.48, 6.64, 17.75], [-2.32, 3.69, 19.45], [0.62, 11.04, 19.45], [4.27, 5.89, 19.86], [1.34, 8.84, 19.86], [-0.88, 2.2, 20.26], [2.06, 6.64, 20.26], [2.13, 9.58, 21.96], [-0.81, 5.15, 21.96], [2.85, 5.89, 22.37], [-0.09, 2.95, 22.37], [3.57, 8.09, 22.78], [0.63, 6.64, 22.78], [0.69, 9.58, 24.48], [-2.24, 5.14, 24.47], [1.44, 5.89, 24.88], [-1.49, 2.94, 24.88], [2.16, 8.09, 25.28], [5.08, 6.62, 25.3], [-0.82, 3.72, 27.03], [-3.78, 5.12, 27.05], [-0.08, 5.92, 27.3], [2.85, 8.83, 27.36], [0.61, 8.1, 27.64], [3.64, 6.62, 27.94], [4.44, 6.02, 50.68], [1.5, 3.07, 50.52], [2.97, 4.59, 49.64], [0.03, 1.57, 49.63], [-0.26, 10.73, 48.96], [3.27, 7.2, 48.96], [0.36, 4.21, 48.72], [-3.21, 7.83, 48.74], [-1.47, 3.03, 47.77], [-4.4, 5.99, 47.78], [-1.37, 8.99, 47.78], [1.56, 6.04, 47.77], [-0.16, 7.27, 46.66], [-2.68, 4.76, 46.66], [0.21, 1.77, 46.52], [2.82, 4.35, 46.52], [3.0, 7.47, 46.13], [0.05, 10.45, 46.13], [1.52, 8.96, 45.12], [-1.42, 6.01, 45.11], [4.45, 6.01, 45.02], [1.51, 3.06, 45.0], [0.03, 4.56, 43.97], [-2.87, 7.46, 43.98], [-3.07, 4.32, 43.59], [0.23, 7.7, 43.59], [3.16, 4.75, 43.48], [-0.14, 1.38, 43.48], [-1.39, 3.12, 42.34], [-4.29, 5.98, 42.35], [-1.45, 8.9, 42.35], [1.46, 6.04, 42.35], [3.19, 7.3, 41.22], [-0.16, 10.61, 41.22], [-3.1, 7.67, 41.1], [0.27, 4.36, 41.1], [0.02, 7.48, 40.72], [-2.86, 4.56, 40.71], [1.52, 8.96, 39.69], [4.45, 6.01, 39.67], [-1.41, 6.01, 39.59], [1.52, 3.07, 39.57], [3.0, 4.56, 38.54], [0.02, 1.58, 38.54], [0.26, 10.25, 38.16], [2.76, 7.67, 38.16], [-0.16, 4.72, 38.04], [-2.67, 7.31, 38.04], [-1.45, 3.01, 36.91], [-4.41, 6.04, 36.91], [-1.39, 9.02, 36.91], [1.57, 5.98, 36.91], [-0.14, 7.27, 35.78], [-2.7, 4.75, 35.78], [0.23, 1.81, 35.67], [2.8, 4.32, 35.67], [3.0, 7.46, 35.28], [0.04, 10.46, 35.29], [1.52, 8.96, 34.26], [-1.36, 5.99, 34.13], [4.43, 5.97, 34.21], [1.49, 3.09, 34.18], [-0.04, 4.37, 32.88], [-3.21, 7.19, 33.28], [-3.33, 4.09, 32.35], [-0.31, 7.98, 33.1], [3.18, 4.55, 32.77], [-0.25, 1.07, 32.45], [-1.51, 2.79, 31.58], [-4.24, 6.11, 31.38], [-1.39, 9.09, 31.3], [1.56, 5.4, 31.28], [3.03, 7.04, 30.35], [0.09, 10.63, 30.11], [-2.92, 7.68, 30.08], [1.29, 4.34, 29.21], [0.22, 7.27, 30.62], [-1.67, 3.61, 29.46], [1.52, 8.92, 29.39], [-1.21, 5.86, 29.43]], "largest_force_eV_per_A": 0.029}, "notes_on_the_results": {"warnings": ["Alone, the slab of RuP₂ carries a field, by which its bare levels were moved 0.12 eV.", "Alone, the slab of RuP₂ has states deep in its gap, as a face that isn't fully reconstructed does. Its bare levels, the dipole and the work may therefore be far from a real surface's, and so may the line-up where the crystals hardly bond.", "Zn₃P₂'s bare levels, and so the dipole, are those of its partly filled plane, and may be far from a real surface's. So may the line-up, where the crystals hardly bond.", "The joined cell has next to no gap in r²SCAN, so the offsets depend on how the states there are filled.", "The joined cell has rearranged, moving an atom of Zn in Zn₃P₂ by 1.6 Å, and another search could end elsewhere.", "Alone, the slab of Zn₃P₂ has rearranged, moving an atom of Zn by 1.2 Å. Its bare levels are that slab's, and the work is measured against it."]}, "run_times": ["structure search with the learned potential PET-MAD and D3 (188 atoms): 794 s on 16 vCPUs (AMD EPYC).", "r²SCAN+rVV10 potentials and edges of a bulk crystal in our DFT code, 2 runs (6 to 40 atoms): 6 to 21 s each on 16 vCPUs (AMD EPYC).", "HSE06 band edges of a bulk crystal in our DFT code (6 atoms): 5 s on 16 vCPUs (AMD EPYC).", "HSE06 band edges of a bulk crystal in our DFT code (40 atoms): 12 s on 60 vCPUs (AMD EPYC).", "r²SCAN+rVV10 relaxation of a slab in our DFT code, 5 runs (80 to 188 atoms): 36 to 569 s each on 16 vCPUs (AMD EPYC).", "r²SCAN+rVV10 single point of a slab in our DFT code, 2 runs (188 atoms): 297 to 334 s each on 60 vCPUs (AMD EPYC, Intel Xeon).", "r²SCAN+rVV10 single point of a slab in our DFT code, 3 runs (80 to 108 atoms): 50 to 109 s each on 16 vCPUs (AMD EPYC, Intel Xeon)."]}